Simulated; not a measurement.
{"film": "amorphous In–Ga–Zn oxide (In:Ga:Zn = 10:1:1)", "defect": "one added O", "series": "Added O atoms in amorphous In–Ga–Zn oxide (In:Ga:Zn = 10:1:1), from site to site", "method": "Plane-wave PAW DFT in our DFT code, at the one k-point (¼, ¼, ¼) and at the film's own fixed lattice. r²SCAN found the structures, with the middle of a smooth cutoff at 330 eV in the searches and then at 540 eV. HSE06, DD-PBE0 and HISS are single points at those structures, at 510 eV. DD-PBE0 has 1/ε∞ = 0.25 of exact exchange, by the film's calculated ε∞, and HISS is a double range-separated hybrid. An even number of electrons was relaxed without spin, and then tested for a lower magnetic state in r²SCAN, but in the hybrids only at a peroxide's saddles with a narrow gap. \"HSE06, relaxed\" is no single point, but has each structure converged again in HSE06. At each charge DFT relaxed starting structures about the site. Where a first round of those gave a form of the wanted sort, with an even number of electrons, a learned potential proposed more. The lowest form of that sort was taken, which needn't be the lowest in the cell. Where hops were searched, it then settled, step by step, into any lower minimum that it reaches with its charge kept, either over less than 0.2 eV or, if that minimum is no hop away, by a way no higher than its lowest hop. The film wasn't annealed about it. At −2 the added O is an oxide ion like the rest, and is taken to be the one that is left over when all O are matched to the perfect film's sites by the least movement. At 0 two O are bonded, as a peroxide. The first starts lay within about 3.5 Å of the chosen O, and were followed wherever they relaxed to. The charge −1, which has one hole within 4.2 Å of the added O, was searched from their forms. A single hole counts as trapped if two atoms have at least 0.45 of its spin in r²SCAN, by Hirshfeld's moments. r²SCAN tends to spread a hole, and to distort the film too little about it. It may find none where a hybrid would, and the hybrids' single points may bind one too weakly. That, or a missed form, would make the correlation energy U too low. So a hole was also relaxed in HSE06 directly, with the metals pushed back from one O near the defect, and the spin set there. It began from r²SCAN's lowest minimum, or from the form with no hole, and r²SCAN's starts may include its result. In \"HSE06, relaxed\", levels and comparisons between sites take the lower of the two forms, unless that hole went over 4.2 Å away. Where it's over 0.1 eV the lower, those comparisons leave out the other methods' values that involve this charge, as a film's means always do. They leave out those values in every method where HSE06's hole didn't stay at the defect, and r²SCAN's lies over 0.2 eV above one that spread or went elsewhere. A hop moves the defect by over 1.5 Å, or changes which anions are bonded to each other. It keeps its charge all the way, and in r²SCAN has a barrier back of at least 0.15 eV. Ways on which the charge leaves for a band weren't aimed at, and don't count. An oxide ion often moves by pushing on the next, so any O within 3 Å of it may make that move. But where the spare's own place moves no more than 1.5 Å, it's called a rearrangement, and isn't ranked among the ion's hops. A peroxide's paths were searched without spin, so a lower one on which its two holes part would be missed. A hop's barrier is r²SCAN's highest saddle over the start, with no zero-point energy or correction for images. Where it has several, those within 0.1 eV of that one were tested too, and some lower ones, as where its prefactor is large. So was every saddle at which a peroxide's bond is over 1.6 Å long, or shared with a third O, as the hybrids raise those. Its rate adds the waiting time over any of them that lengthens the wait by a quarter or more in some method. An untested one may still be the slowest. A rate is along that one way, and counts no time in any minimum but the start. A hop's end may fall further. A single hop may be undone, so these aren't the activation energies of diffusion. Climbing-image nudged elastic bands (NEBs) ran towards the likeliest neighbouring minima. A saddle was sought at each hump, and any that converged was relaxed down both sides, until saddles, or NEBs with no hump, joined the two ends, or a few rounds had run. The lowest hops found are given, with each sort of end in turn. Rates are from harmonic transition-state theory with quantum modes and no thermal expansion, times Skodje and Truhlar's tunnelling factor for a parabolic barrier. A prefactor is one saddle's rate divided by exp(−barrier/kT), so it includes the zero-point energy, which the barrier leaves out. Every method's rate has r²SCAN's prefactor, in which any other mode within 15 cm⁻¹ of zero counts as 15. The modes are the whole cell's, at the lower cutoff. Structures and charges are r²SCAN's. A way that was still unjoined after a few rounds of NEBs was dropped, unless those put it under every joined hop, in which case more were run. In, Ga and Zn count as bonded to O, F or N within 2.65, 2.35 and 2.5 Å, and to Cl within 0.35 more. Two anions are bonded within 2.1 Å, or 2.3 with Cl. A metal's count of O leaves out an added O₂. Its bond to O is broken or made if it passes that length by 0.15 Å on both sides.", "film's_making": "The film is modelled by 7 cubic, periodic and stoichiometric cells of 177 atoms, with no surface and no hydrogen of their own. A learned potential cooled each from a melt, at 30 K/ps from 1,900 to 700 K, at no pressure. Most compositions were cooled more slowly, but those like this one then tend to crystallise. 1 more of this film's cells was dropped for beginning to crystallise. r²SCAN relaxed the cells to zero pressure, though a cube keeps a shear stress of about 1 GPa, and aged them: it put a vacancy (neutral, and +2) or a proton at each O, or a hydride beside each metal atom, relaxed, undid that and relaxed again, and kept any form that was over 0.04 eV lower with no O–O or metal–metal bond. A wider search can still find lower ones. A sputtered or ALD film isn't made so, and its structure may differ.", "known_errors": "At 14 sites of seven such defects in two compositions, r²SCAN's search was repeated with about twice the starts and paths. Two, of F and Cl in an O's place, found lower starts and hadn't ended. Of the others' 14 lowest barriers, eight stayed within 0.05 eV, and six fell, by 3 to 23%, so a lower hop is often missed. Converged again in cells four times as large, in r²SCAN at the lower cutoff, 13 barriers moved by 0.06 eV (root mean square; 4% of their mean), and one of them by about 20%. Another, which moves 26 atoms, didn't converge there. At the same structures, 94 r²SCAN barriers, none of them O₂'s, differed in VASP by 0.05 eV (root mean square; 4% of their mean), and the oxide ion's by 9%. Against the RPA at the same structures, 131 barriers of F, Cl, N₂ and the oxide ion differed by 8% in r²SCAN, 4% in HSE06, 5% in DD-PBE0 and 14% in HISS (root mean squares, over their mean of 1.3 eV). But 31 of a peroxide were on average 5% under the RPA's in r²SCAN, and 28% over it in HSE06, 33% in DD-PBE0 and 55% in HISS. These defects' prefactors weren't tested, and nor was the harmonic approximation.", "lab_check": "We know of no measured barrier or rate that is surely this defect's, so these values are unchecked.", "cell": {"atoms": "In60 Ga6 Zn6 O105", "side_Å": 13.34, "film's_density_g/cm³": 6.57}, "site": "cell 1, site 130, an O that was chosen at random, apart from its cell's others", "charges": [{"charge": "−2", "start": {"it_is": "an oxide ion", "its_anions": [{"atom": "O", "its_metals_(and_how_many_O_each_has)": "In at 2.06 Å (6 O), In at 2.07 Å (6 O), In at 2.16 Å (6 O)", "Bader_charge_e": -1.3}]}, "other_charges'_lowest_forms,_with_electrons_at_the_conduction_edge": {"0": {"away_Å": 5.1, "over_this_start,_with_that_move_but_no_barrier_eV": {"r²SCAN": 0.69, "HSE06": 0.83, "DD-PBE0": 1.43, "HISS": 1.59, "HSE06, relaxed": 0.91}}, "−1": {"away_Å": 0.4, "over_this_start,_with_that_move_but_no_barrier_eV": {"r²SCAN": 0.44, "HSE06": 0.68, "DD-PBE0": 0.98, "HISS": 1.1, "HSE06, relaxed": 0.72}}}, "search": "43 relaxations at neighbouring places, 33 NEBs and 34 saddles, some of which may be the same", "hops": [{"hop": "the spare oxide ion moves on", "found_by": "the search from cell 1, site 141, which reached this same start", "the_spare's_place_moves,_whichever_O_takes_it,_by_Å": 5.05, "saddles_on_the_way": 5, "film's_change": {"furthest_move": "O by 2.83 Å", "move_over_0.5_Å": "10 O and 1 In", "bonds_broken": "11 In–O and 1 Zn–O", "bonds_made": "6 In–O, 1 Ga–O and 1 Zn–O"}, "saddle": {"its_unstable_mode_moves_most": "O", "moving_O's_metals": "In at 2.11 Å (6 O), In at 2.20 Å (7 O), In at 2.37 Å (6 O)", "atoms_within_3.5_Å_of_the_moving_O_xyz": "O 0.00 0.00 0.00; In 0.99 -1.86 0.11; In -1.44 -0.82 -1.45; In -0.98 2.08 0.56; O -2.51 0.74 -0.09; O 1.03 -0.97 -2.21; In 1.14 1.11 -2.13; O -0.68 1.25 2.42; In -1.30 -0.76 2.48; O 0.23 2.69 -1.07; O -0.79 -2.72 -0.76; O 0.28 -2.18 2.31; O 2.78 1.66 -0.64; O 2.79 -1.57 1.06; Zn 1.86 2.82 0.54", "imaginary_wavenumber_cm⁻¹": 106}, "end": {"it_is": "an oxide ion", "its_anions": [{"atom": "O", "its_metals_(and_how_many_O_each_has)": "In at 2.10 Å (6 O), In at 2.14 Å (6 O), In at 2.14 Å (6 O)", "Bader_charge_e": -1.28}]}, "end_over_the_start_eV": {"r²SCAN": 0.62, "HSE06": 0.55, "DD-PBE0": 0.55, "HISS": 0.56, "HSE06, relaxed": 0.54}, "barrier_eV": {"r²SCAN": 0.94, "HSE06": 0.85, "DD-PBE0": 0.85, "HISS": 0.86, "HSE06, relaxed": 0.83}, "barrier's_range_across_methods": {"eV": 0.12, "percent_of_their_mean": 13}, "zero-point_change_eV": 0.0, "other_saddles_that_slow_it": [{"over_r²SCAN's_highest_eV": {"r²SCAN": -0.03, "HSE06": -0.07, "DD-PBE0": -0.07, "HISS": -0.1}, "imaginary_wavenumber_cm⁻¹": 54, "zero-point_change_eV": 0.01, "prefactor_THz": {"100 °C": 6.7, "250 °C": 7.5, "400 °C": 7.9}}], "rates": {"100 °C": {"prefactor_THz": 26.0, "log10_of_the_rate_per_second": {"r²SCAN": 0.3, "HSE06": 1.8, "DD-PBE0": 1.7, "HISS": 1.7, "HSE06, relaxed": 2.1}, "range_in_decades": 1.8}, "250 °C": {"prefactor_THz": 28.0, "log10_of_the_rate_per_second": {"r²SCAN": 3.9, "HSE06": 5.0, "DD-PBE0": 5.0, "HISS": 5.0, "HSE06, relaxed": 5.2}, "range_in_decades": 1.3}, "400 °C": {"prefactor_THz": 30.0, "log10_of_the_rate_per_second": {"r²SCAN": 5.9, "HSE06": 6.8, "DD-PBE0": 6.8, "HISS": 6.8, "HSE06, relaxed": 6.9}, "range_in_decades": 1.1}}, "notes": ["Its rates count the other saddle given too, while the barrier and the prefactor beside them are those of r²SCAN's highest alone. A height over it is from single points at both saddles, as the search left them, with spin tested only at a narrow gap. Relaxed HSE06 takes HSE06's."]}, {"hop": "the spare oxide ion moves on", "the_spare's_place_moves,_whichever_O_takes_it,_by_Å": 6.57, "saddles_on_the_way": 5, "film's_change": {"furthest_move": "O by 1.96 Å", "move_over_0.5_Å": "9 O and 1 In", "bonds_broken": "13 In–O and 2 Zn–O", "bonds_made": "8 In–O and 1 Zn–O"}, "saddle": {"its_unstable_mode_moves_most": "O", "moving_O's_metals": "In at 2.00 Å (6 O), In at 2.05 Å (6 O), In at 2.24 Å (6 O)", "atoms_within_3.5_Å_of_the_moving_O_xyz": "O 0.00 0.00 0.00; In -1.40 -0.34 -1.39; In 1.71 -0.57 0.98; In -0.58 1.95 0.94; O -2.17 1.41 -0.39; O 0.62 0.93 2.40; O 2.45 0.87 -0.48; In 1.18 1.72 -2.02; O -2.48 -1.64 0.07; O 0.99 -2.38 1.74; O -0.44 0.63 -3.08; In -1.14 -2.64 1.46; O 0.66 3.13 -0.48; In -3.15 0.02 1.19; O 1.68 -2.59 -1.61; O -1.05 -2.17 -2.54", "imaginary_wavenumber_cm⁻¹": 97}, "end": {"it_is": "an oxide ion", "its_anions": [{"atom": "O", "its_metals_(and_how_many_O_each_has)": "Zn at 2.04 Å (4 O), In at 2.13 Å (5 O), In at 2.14 Å (6 O), In at 2.17 Å (5 O)", "Bader_charge_e": -1.29}]}, "end_over_the_start_eV": {"r²SCAN": 0.92, "HSE06": 0.82, "DD-PBE0": 0.82, "HISS": 0.78}, "barrier_eV": {"r²SCAN": 1.09, "HSE06": 1.02, "DD-PBE0": 1.02, "HISS": 1.01, "HSE06, relaxed": 1.01}, "barrier's_range_across_methods": {"eV": 0.09, "percent_of_their_mean": 8}, "zero-point_change_eV": 0.01, "rates": {"100 °C": {"prefactor_THz": 5.3, "log10_of_the_rate_per_second": {"r²SCAN": -2.0, "HSE06": -1.0, "DD-PBE0": -1.1, "HISS": -0.9, "HSE06, relaxed": -1.0}, "range_in_decades": 1.2}, "250 °C": {"prefactor_THz": 6.1, "log10_of_the_rate_per_second": {"r²SCAN": 2.3, "HSE06": 3.0, "DD-PBE0": 2.9, "HISS": 3.1, "HSE06, relaxed": 3.0}, "range_in_decades": 0.8}, "400 °C": {"prefactor_THz": 6.4, "log10_of_the_rate_per_second": {"r²SCAN": 4.6, "HSE06": 5.2, "DD-PBE0": 5.1, "HISS": 5.3, "HSE06, relaxed": 5.2}, "range_in_decades": 0.6}}, "notes": ["At the end, relaxing in HSE06 led to another structure, with a move of 0.6 Å, so that has no value."]}, {"hop": "the spare oxide ion moves on", "the_spare's_place_moves,_whichever_O_takes_it,_by_Å": 8.24, "saddles_on_the_way": 5, "film's_change": {"furthest_move": "O by 3.43 Å", "move_over_0.5_Å": "8 O", "bonds_broken": "14 In–O, 1 Ga–O and 1 Zn–O", "bonds_made": "10 In–O and 2 Ga–O"}, "saddle": {"its_unstable_mode_moves_most": "O", "moving_O's_metals": "Ga at 1.87 Å (5 O), In at 2.21 Å (6 O), In at 2.26 Å (7 O)", "atoms_within_3.5_Å_of_the_moving_O_xyz": "O 0.00 0.00 0.00; Ga -0.64 -1.60 -0.74; In 0.70 1.21 1.71; In -1.71 1.35 -0.60; Ga 2.20 -1.06 0.45; O 0.96 -2.41 0.17; O -1.74 -0.50 -1.88; O -0.06 2.63 0.24; O 2.57 0.83 0.73; O 0.16 -0.49 2.81; O -1.75 -2.38 0.57; O -2.91 0.25 0.87; In -1.88 -0.89 2.30", "imaginary_wavenumber_cm⁻¹": 111}, "end": {"it_is": "an oxide ion", "its_anions": [{"atom": "O", "its_metals_(and_how_many_O_each_has)": "In at 2.00 Å (5 O), In at 2.10 Å (6 O), In at 2.14 Å (6 O)", "Bader_charge_e": -1.27}]}, "end_over_the_start_eV": {"r²SCAN": 0.38, "HSE06": 0.37, "DD-PBE0": 0.37, "HISS": 0.41, "HSE06, relaxed": 0.38}, "barrier_eV": {"r²SCAN": 1.13, "HSE06": 1.18, "DD-PBE0": 1.18, "HISS": 1.26, "HSE06, relaxed": 1.18}, "barrier's_range_across_methods": {"eV": 0.13, "percent_of_their_mean": 11}, "zero-point_change_eV": -0.02, "rates": {"100 °C": {"prefactor_THz": 10.0, "log10_of_the_rate_per_second": {"r²SCAN": -2.3, "HSE06": -2.9, "DD-PBE0": -2.9, "HISS": -4.1, "HSE06, relaxed": -3.0}, "range_in_decades": 1.8}, "250 °C": {"prefactor_THz": 9.3, "log10_of_the_rate_per_second": {"r²SCAN": 2.1, "HSE06": 1.6, "DD-PBE0": 1.6, "HISS": 0.8, "HSE06, relaxed": 1.6}, "range_in_decades": 1.3}, "400 °C": {"prefactor_THz": 9.0, "log10_of_the_rate_per_second": {"r²SCAN": 4.5, "HSE06": 4.2, "DD-PBE0": 4.1, "HISS": 3.5, "HSE06, relaxed": 4.1}, "range_in_decades": 1.0}}}], "barriers_of_the_other_hops_that_were_found,_in_r²SCAN_at_the_lower_cutoff_eV": [1.42, 1.45, 1.57, 1.74], "notes": ["While its hops were searched, it settled 0.08 eV under the first search's lowest form, in r²SCAN, and they start from there.", "r²SCAN's search also met a minimum 0.24 eV under the start, with the defect 6.4 Å away and 8 of the atoms moved by over 0.5 Å.", "In r²SCAN, HSE06 and relaxed HSE06, another charge's lowest form lies under the top of every hop that was found, so it may sooner change its charge. Doing so in place may take more."]}, {"charge": "0", "start": {"it_is": "a peroxide ion", "bonds": ["O–O at 1.470 Å"], "its_anions": [{"atom": "O", "its_metals_(and_how_many_O_each_has)": "In at 2.23 Å (5 O), In at 2.25 Å (6 O)", "Bader_charge_e": -0.7}, {"atom": "O", "its_metals_(and_how_many_O_each_has)": "Zn at 1.97 Å (4 O), In at 2.26 Å (6 O), In at 2.41 Å (6 O)", "Bader_charge_e": -0.72}]}, "other_charges'_lowest_forms,_with_electrons_at_the_conduction_edge": {"−1": {"away_Å": 5.4, "over_this_start,_with_that_move_but_no_barrier_eV": {"r²SCAN": -0.25, "HSE06": -0.15, "DD-PBE0": -0.45, "HISS": -0.49, "HSE06, relaxed": -0.19}}, "−2": {"away_Å": 5.1, "over_this_start,_with_that_move_but_no_barrier_eV": {"r²SCAN": -0.69, "HSE06": -0.83, "DD-PBE0": -1.43, "HISS": -1.59, "HSE06, relaxed": -0.91}}}, "search": "36 relaxations at neighbouring places, 13 NEBs and 17 saddles, some of which may be the same", "hops": [{"hop": "the O–O bond passes to another pair of O", "saddles_on_the_way": 1, "film's_change": {"furthest_move": "O by 1.50 Å", "move_over_0.5_Å": "2 O, 1 In and 1 Zn", "bonds_broken": "2 In–O and 1 Zn–O", "bonds_made": "3 In–O and 1 Zn–O"}, "saddle": {"its_unstable_mode_moves_most": "O", "bonds": ["O–O at 2.015 Å", "O–O at 1.835 Å"], "its_anions": [{"atom": "O", "its_metals_(and_how_many_O_each_has)": "In at 2.16 Å (6 O), In at 2.17 Å (6 O), In at 2.19 Å (6 O)", "Bader_charge_e": -1.09}, {"atom": "O", "its_metals_(and_how_many_O_each_has)": "In at 2.18 Å (5 O), In at 2.19 Å (6 O), In at 2.27 Å (7 O), Zn at 2.39 Å (5 O)", "Bader_charge_e": -1.01}, {"atom": "O", "its_metals_(and_how_many_O_each_has)": "Zn at 1.97 Å (5 O), In at 2.44 Å (6 O), In at 2.49 Å (7 O)", "Bader_charge_e": -0.65}], "moving_O's_metals": "Zn at 1.97 Å (5 O), In at 2.44 Å (6 O), In at 2.49 Å (7 O)", "atoms_within_3.5_Å_of_the_moving_O_xyz": "O 0.00 0.00 0.00; O -0.02 -0.12 -1.83; Zn -1.71 0.87 -0.45; O -0.04 0.36 1.98; In 1.64 -1.80 0.18; In 1.89 0.97 -1.30; O 2.70 0.09 0.51; O 0.58 2.69 -1.37; O -1.87 2.35 0.87; O 2.36 -1.21 -1.81; O 0.44 -2.72 1.73; In 2.00 1.08 2.33; O -3.33 -0.27 -0.30; O 0.44 -3.14 -1.08", "imaginary_wavenumber_cm⁻¹": 349}, "end": {"it_is": "a peroxide ion", "bonds": ["O–O at 1.471 Å"], "its_anions": [{"atom": "O", "its_metals_(and_how_many_O_each_has)": "In at 2.23 Å (6 O), In at 2.25 Å (6 O), In at 2.26 Å (6 O)", "Bader_charge_e": -0.74}, {"atom": "O", "its_metals_(and_how_many_O_each_has)": "Zn at 1.96 Å (4 O), In at 2.34 Å (6 O)", "Bader_charge_e": -0.69}]}, "end_over_the_start_eV": {"r²SCAN": -0.13, "HSE06": -0.12, "DD-PBE0": -0.12, "HISS": -0.12, "HSE06, relaxed": -0.12}, "barrier_eV": {"r²SCAN": 0.82, "HSE06": 1.18, "DD-PBE0": 1.2, "HISS": 1.52, "HSE06, relaxed": 1.18}, "barrier's_range_across_methods": {"eV": 0.71, "percent_of_their_mean": 60}, "zero-point_change_eV": -0.05, "rates": {"100 °C": {"prefactor_THz": 27.0, "log10_of_the_rate_per_second": {"r²SCAN": 2.4, "HSE06": -2.6, "DD-PBE0": -2.8, "HISS": -7.2, "HSE06, relaxed": -2.5}, "range_in_decades": 9.6}, "250 °C": {"prefactor_THz": 21.0, "log10_of_the_rate_per_second": {"r²SCAN": 5.5, "HSE06": 1.9, "DD-PBE0": 1.8, "HISS": -1.4, "HSE06, relaxed": 2.0}, "range_in_decades": 6.8}, "400 °C": {"prefactor_THz": 19.0, "log10_of_the_rate_per_second": {"r²SCAN": 7.2, "HSE06": 4.4, "DD-PBE0": 4.3, "HISS": 1.9, "HSE06, relaxed": 4.4}, "range_in_decades": 5.3}}}], "barriers_of_the_other_hops_that_were_found,_in_r²SCAN_at_the_lower_cutoff_eV": [0.93, 1.06, 1.08, 1.12, 1.69, 1.79, 1.87, 1.87], "notes": ["r²SCAN's search also met a minimum 0.12 eV under the start, with the defect 2.9 Å away and 4 of the atoms moved by over 0.5 Å.", "In r²SCAN, HSE06, DD-PBE0, HISS and relaxed HSE06, another charge's lowest form lies under the top of every hop that was found, so it may sooner change its charge in a film that has free electrons. Doing so in place may take more."]}], "note_on_the_runs": "A run of rough relaxations has up to four, with the time of all and the steps of the longest.", "run_times": ["rough r²SCAN relaxations of a search, in our DFT code, 27 runs (178 atoms): 262 to 2,447 s each on 4 vCPUs (AMD EPYC, AMD EPYC 9755, Intel Xeon).", "rough r²SCAN bands, with their saddles and descents, in our DFT code, 69 runs (178 atoms): 183 to 4,639 s each on 4 vCPUs (AMD EPYC, AMD EPYC 9755, Intel Xeon).", "r²SCAN saddle search and single point, in our DFT code, 5 runs (178 atoms): 287 to 727 s each on 8 vCPUs (AMD EPYC, Intel Xeon).", "single points in HSE06, DD-PBE0, HISS, with the search for lower states, in our DFT code, 10 runs (178 atoms): 40 to 46 s each on one H100.", "HSE06 saddle search and single point, in our DFT code, 5 runs (178 atoms): 30 to 41 s each on one H100.", "r²SCAN relaxation and single point, in our DFT code, 5 runs (178 atoms): 188 to 375 s each on 8 vCPUs (AMD EPYC, AMD EPYC 9755).", "HSE06 relaxation and single point, in our DFT code, 5 runs (178 atoms): 23 to 25 s each on one H100.", "the whole cell's rough r²SCAN force constants, by finite differences, in our DFT code, 10 runs (178 atoms): 196 to 270 s each on one H100.", "single points in r²SCAN, HSE06, DD-PBE0, HISS, with the search for lower states, in our DFT code, 4 runs (178 atoms): 42 to 70 s each on one H100."]}